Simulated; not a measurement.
{"reaction": "HfI4 + SiCl4 → HfClI3 + SiCl3I", "what": "Exchange of ligands in the gas: I on Hf changes places with Cl on the Si of SiCl4.", "about": "One reaction of two uncharged molecules in the gas. The first is a precursor for atomic layer or chemical vapour deposition, a fragment of one or the product of its earlier exchanges, and the other a co-reactant, etchant, by-product or radical that it may meet. Such reactions run where doses overlap, and are only analogues of those on a surface. The reaction was listed by rule, so the same pair may react faster in another way, and its molecules may never have been made. Each is taken as a monomer, though some, such as BH3 and many of Al's, dimerise. Formulas show which atoms are joined, and no multiple bonds.", "method": {"program": "PySCF 2.15.1, in Gaussian basis sets with density fitting. Elements beyond Kr have scalar-relativistic core potentials, and lighter ones no relativity.", "search": "The learned potential OrbMol-v2 searched each molecule's shapes, conformers and spins. It sought the path from random guesses with the bonds half made, and by drawing the free molecules together, and followed each saddle down on both sides. Isomers of one complex are taken to interconvert freely.", "structures": "The lowest few forms of each molecule and the lowest path's saddles were relaxed in ωB97X-D3(BJ), in def2-TZVP with def2-SVP on C and H. So were that path's intermediates, and the reactants' complex and the deepest one where the potential binds them by over 34 kJ/mol, in one whole spin. That functional also gave the harmonic vibrations (by finite differences), the dipoles, the Mayer bond orders and the Hirshfeld charges, whose free atoms are spherical, spin-restricted Hartree–Fock ones.", "energies": "Single points on those structures in def2-TZVPD, with no counterpoise correction. ωB97M-V is the main method, and each molecule has the spin that is lowest in it. Open shells are unrestricted, and so is a singlet saddle, pair's complex or molecule with a partly filled d shell, where ωB97X-D3(BJ) finds that lower. Those states were tested for stability only in that functional, from which the others start. The d⁰ molecules of Cr, Ru and Os were tested too, unless a doubt says otherwise, but are taken as open shells only where all four functionals prefer that by 8 kJ/mol or more, since exact exchange favours it. Other singlet molecules are restricted and untested. r²SCAN has no exact exchange, and usually puts barriers too low. Spin–orbit coupling is left out, but for the levels of free O, OH and halogen atoms, which are from separate first-order PBE0 runs in our DFT code.", "CCSD(T)": "On restricted Hartree–Fock orbitals with a frozen core, in def2-TZVPP, plus MP2's change on going to def2-QZVPP. It isn't extrapolated to a complete basis. Transition metals' outer s and p shells, and the d shells of Ga to Br and In to I, are correlated in these valence bases with no counterpoise correction, which overbinds their saddles and complexes (by up to 26 kJ/mol, or 39%, in a few tests in MP2).", "thermal_terms": "Ideal gases at 1 bar, of rigid rotors with unscaled harmonic vibrations, each in one conformer. The entropy of modes under about 100 cm⁻¹ is damped by Grimme's formula. All the methods share these terms.", "rates": "Transition-state theory from the free reactants over each saddle, with Eckart's tunnelling. That is in series with their meeting, as hard spheres 5 Å across, and with the products' parting, by detailed balance with such a meeting (or for a single product, with its falling apart at kT/h). They're forward rates, in the limit of high pressure, with any complex in a steady state. An error of 10 kJ/mol changes one eightfold at 300 °C. The shared entropies' error can be tenfold too, and isn't in the spread."}, "known_errors": ["Against measurements on small molecules, ωB97M-V missed three of our five marks. Its reaction enthalpies are off by 7 kJ/mol on average (8%) in 27 cases with no transition metal, which passed, and by 20 (24%) in 14 with one, which missed. Its 16 rates of abstraction are off threefold on average, which passed. Its 12 other rates are off twentyfold, and their changes between like cases by 106%, which missed. The worst are its only two of transition metals: Ti(NMe2)4 with NH3 is ten million times too slow, for no known reason, and Fe(CO)4 with H2, which changes spin, 20,000 times too fast. Its 20 activation energies are off by 7 kJ/mol (42%), which missed. In that order CCSD(T), which lacks that Ti case, is off by 6%, 16%, elevenfold, eightfold and 21%. Four more cases have no calculated rate. Nearly all the rates are of silanes and germanes, and none is of Mo, W, Ru, Rh or Ir, nor of an exchange between centres, a silylation, an addition to an oxo or a transfer of O.", "In 47 random cases with a rate, most of them small, a separate search from other random starts gave one over ten times higher in 1 (2%), by 300,000 times, and over ten times lower in 2.", "DFT refines only the potential's lowest saddle for a stage, unless that fails. "], "molecules": {"HfI4": {"spin": "singlet", "reacting_bonds": ["Hf–I 2.64 Å, order 1.26"], "charges_e": ["Hf +0.39"], "dipole_D": 0.0, "symmetry_number": 12}, "SiCl4": {"spin": "singlet", "reacting_bonds": ["Si–Cl 2.02 Å, order 1.25"], "charges_e": ["Si +0.34"], "dipole_D": 0.01, "symmetry_number": 12}, "HfClI3": {"spin": "singlet", "reacting_bonds": ["Hf–Cl 2.31 Å, order 1.20"], "charges_e": ["Hf +0.45"], "dipole_D": 0.43, "symmetry_number": 3}, "SiCl3I": {"spin": "singlet", "reacting_bonds": ["Si–I 2.39 Å, order 1.24"], "charges_e": ["Si +0.29"], "dipole_D": 0.48, "symmetry_number": 3}}, "reaction_enthalpy_at_298_K_kJ_mol": {"ωB97M-V": 3.5, "PW6B95-D3(BJ)": 5.3, "PBE0-D3(BJ)": 3.4, "r²SCAN-D4": 3.4, "CCSD(T)": 8.4, "range": "5.0 kJ/mol, of values near zero", "signs": "agree"}, "of_which_zero_point_kJ_mol": -0.6, "reaction_entropy_at_298_K_J_mol_K": 29.9, "ωB97M-V_reaction_free_energy_at_1_bar_kJ_mol": {"100 °C": -7.8, "200 °C": -10.9, "300 °C": -14.0, "400 °C": -17.1}, "paths": [{"whole_spin": "singlet", "tries": 192, "path": "The lowest found. A lower one may exist.", "stages": [{"saddle_between": "the reactants' complex and the products' complex, by descents in DFT", "imaginary_mode_cm-1": "63i", "enthalpy_over_the_free_reactants_at_298_K_kJ_mol": {"ωB97M-V": 104.6, "PW6B95-D3(BJ)": 90.4, "PBE0-D3(BJ)": 92.0, "r²SCAN-D4": 107.1, "range": "16.7 kJ/mol, 17% of their mean size", "signs": "agree"}, "of_which_zero_point_kJ_mol": 1.0, "entropy_at_298_K_J_mol_K": -164.6, "parting": ["Hf–I 2.81 Å, order 0.72", "Si–Cl 2.29 Å, order 0.72"], "forming": ["Hf–Cl 2.58 Å, order 0.54", "Si–I 2.68 Å, order 0.71"], "charge_on_the_first_reactants_atoms_e": 0.08, "structure_Å": "Hf 0.00 0.00 0.00; I -0.93 -0.67 2.40; I -0.95 1.57 -2.13; I 2.62 -0.15 -0.06; I -0.80 -2.09 -1.43; Cl 1.88 3.64 -1.50; Si -0.07 3.83 -0.97; Cl -1.09 4.80 -2.49; Cl -0.20 5.38 0.38; Cl -0.14 2.43 0.84"}]}], "rates": {"°C": [100, 200, 300, 400], "log10_rate_constant_cm3_per_molecule_and_s": {"ωB97M-V": [-29.7, -26.6, -24.4, -22.9], "PW6B95-D3(BJ)": [-27.8, -25.0, -23.1, -21.8], "PBE0-D3(BJ)": [-28.0, -25.2, -23.3, -22.0], "r²SCAN-D4": [-30.1, -26.8, -24.7, -23.1], "range": [2.3, 1.8, 1.6, 1.3]}, "ωB97M-V_log10_chance_per_collision": [-20.0, -16.9, -14.8, -13.3], "ωB97M-V_limited_at_300_°C_by": "a saddle", "ωB97M-V_tunnelling_factor_at_the_highest_saddle": [1.0, 1.0, 1.0, 1.0]}, "run_times": ["search over shapes, conformers and spins, with the learned potential OrbMol-v2, 4 runs (5 atoms): 10 to 14 s each on 4 vCPUs (AMD EPYC, Intel Xeon).", "ωB97X-D3(BJ) relaxations and vibrations, and single points in four functionals, in PySCF, 4 runs (5 atoms): 105 to 312 s each on 8 vCPUs (AMD EPYC).", "search for a reaction's path, with the learned potential OrbMol-v2, 2 runs (10 atoms): 164 to 354 s each on 16 vCPUs (AMD EPYC).", "ωB97X-D3(BJ) saddle search and vibrations, and single points in four functionals, in PySCF (10 atoms): 10,023 s on 16 vCPUs (AMD EPYC).", "CCSD(T) in a triple-zeta basis, and MP2 in that and a quadruple-zeta one, in PySCF, 2 runs (5 atoms): 960 to 1,367 s each on 16 vCPUs (AMD EPYC).", "CCSD(T) in a triple-zeta basis, and MP2 in that and a quadruple-zeta one, in PySCF, 2 runs (5 atoms): 164 to 537 s each on 8 vCPUs (AMD EPYC)."]}